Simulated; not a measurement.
{"series": "Pairs of Ag on a site of Zn with a defect on a site of Zn in wurtzite ZnO, at the charge +1", "what_changes": "the partner", "about": "These values are gathered from the members' own records, and the series may have further members that aren't given here. A pair of members is compared in the methods that have both. The methods disagree on it if two put it in opposite orders, each by more than any stated margin, and it's otherwise too close to tell if one is within that margin. Signs are counted likewise. A percentage is null where the mean size is within the margin. Agreement between methods doesn't show that they're right.", "quantities": [{"quantity": "the relaxation volume with the Fermi level tied to the conduction band's edge, in Å³", "methods_and_checks": ["Plane-wave PAW DFT, from supercells' stresses, with each method on its own lattice. Against measurements, and as a share of their mean size, HSE06 missed the volumes of 12 dopants in Si, Ge, GaAs and diamond by 20% on average, the pressure shifts of 16 levels in Si, Ge, GaAs and InP by 19%, and the traceless dipoles of 6 defects in Si and diamond by 26%, with every clear sign right. Most of those levels' shifts are largely the band's own. No other host was checked, and so no oxide or nitride."], "members": [{"member": "Al on a site of Zn", "HSE06": 6.6, "DD-r²SCAN": 6.4, "r²SCAN": 6.2}, {"member": "Ga on a site of Zn", "HSE06": 9.8, "DD-r²SCAN": 9.4, "r²SCAN": 9.3}, {"member": "In on a site of Zn", "HSE06": 17.3, "DD-r²SCAN": 16.8, "r²SCAN": 16.8}, {"member": "Si on a site of Zn", "HSE06": 8.6, "DD-r²SCAN": 8.0, "r²SCAN": 7.4}, {"member": "Sn on a site of Zn", "HSE06": 21.0, "DD-r²SCAN": 20.0, "r²SCAN": 19.8}], "agreement": {"margin": 0.7, "all methods": {"on_each_member's_sign": {"agree": 5, "disagree": 0}, "on_each_pair's_order": {"agree": 10, "disagree": 0}}, "DD-r²SCAN against HSE06": {"on_each_member's_sign": {"agree": 5, "disagree": 0}, "on_each_pair's_order": {"agree": 10, "disagree": 0}, "mean_difference": -0.54, "mean_absolute_difference_as_percent_of_the_mean_size": 4.3, "mean_absolute_difference_in_changes_between_members_as_percent_of_their_mean_size": 4.8}, "r²SCAN against HSE06": {"on_each_member's_sign": {"agree": 5, "disagree": 0}, "on_each_pair's_order": {"agree": 10, "disagree": 0}, "mean_difference": -0.76, "mean_absolute_difference_as_percent_of_the_mean_size": 6.0, "mean_absolute_difference_in_changes_between_members_as_percent_of_their_mean_size": 6.1}}}]}